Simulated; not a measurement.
{"property": "nucleation of a metal on a surface: a small cluster, flat against heaped", "metal": "Bi", "atoms": 4, "substrate": "θ-TaN(0001), with a full layer of NH in the places of the next N", "series": ["Bi clusters on θ-TaN(0001), with a full layer of NH in the places of the next N, by the number of atoms", "Clusters of 4 atoms on θ-TaN(0001), with a full layer of NH in the places of the next N, by the metal", "Clusters of 4 Bi atoms, by the substrate"], "slab": "The slab was cut from the bulk crystal, with 7 atomic layers, and Ta outermost on both sides before its top was covered. The lowest 3 are held at the bulk's places. Its cell has 108 atoms. θ-TaN has the structure of WC, and isn't the usual hexagonal phase, ε. Barrier films are mostly cubic or amorphous. The full, ordered layer is an idealised ending.", "method": "Plane-wave PAW DFT, with a dipole correction, a 3×3 k-mesh and 0.15 eV of Gaussian smearing, from which the energies are extrapolated to none. PBEsol (cutoff 510 eV) chose the structures. r²SCAN+rVV10 (510 eV) and RPBE (510 eV) relaxed those again wherever they give a value, with no wider search. All are on r²SCAN+rVV10's lattice. In the DFT code each final energy had a search for lower electronic states with collinear spins, which doesn't try every magnetic order. There is no spin–orbit, zero-point or thermal term, and no vibrations were calculated. The free atom is in each method's lowest state, which needn't be the real atom's.", "search": "The learned potentials PET-MAD-S v1.6.0 and PET-OMat-S v1.0.0 (with D3) and a third one relaxed 450 random, grown and altered starts, and any that split or came within 4.3 Å of its periodic image was dropped. PBEsol at 450 eV on a 2×2 k-mesh shifted off Γ began to relax 17 of their low structures, and went on with 8, of which 5 had the full settings. A potential also chose some of the relaxations' steps, but every structure here ends on DFT's own forces (at most 0.06 eV/Å, or 0.08 in the other relaxed methods).", "definitions": "A cluster is heaped if an atom sits on top of others, or stands over 1.2 Å above one and clearly further from the slab, so an upright one counts. Any other is called flat, and can be tilted, puckered or even three-dimensional. Either may be a saddle. One under which a bond of the slab has parted counts apart, as reacted. Reactions, alloying and defects weren't searched for. But for their difference, the energies are of the lower of flat and heaped, and a positive binding is a gain.", "known_errors": "This method missed our own marks against measurements. In r²SCAN+rVV10, dimers' binding on metals had a median error of 47% (0.09 eV; always guessing the measured median gives 34%), too strong in 6 of 14, with the right sign in 10 of 11 changes over 0.1 eV. Lone atoms' binding, nearly all on metals, had a median error of 26% (0.53 eV; always guessing the measured median gives 15%), too strong in 21 of 26, with the right sign in 48 of 62 changes over 0.1 eV. Whether the flat cluster of six is the lower gave the observed wetting in 50 of 59 pairs, and wrongly said 'wets' in 9 and 'does not wet' in 0, while guessing that metals alone are wetted gets 50. No nitride, silica or passivated face was among these. A search of twice the effort from another seed, on 25 random pairs of this sort, ended over 0.1 eV lower for 8 of 129 structures and as much higher for 1 (by at most 1.2 eV, or 11% of that one's binding against free atoms). It found 6 forms that the first hadn't, and missed 3. With a denser mesh (and a metal one layer thicker) or a wider sheet, the binding per atom of 12 clusters of four against free atoms moved by at most 0.09 eV (2%). Heaped less flat moved by at most 0.11 eV (10% of its mean size), but for one case whose new search missed the lowest heap, by 2.0 eV.", "doubts": ["Some of these results are doubtful; see the notes after them."], "energies_eV": {"heaped less flat, for the whole cluster (positive if flat is lower)": {"PBEsol": -1.62, "r²SCAN+rVV10": -1.35, "RPBE": -1.59}, "binding per atom, against lone adatoms": {"PBEsol": 1.68, "r²SCAN+rVV10": 1.71, "RPBE": 1.86}, "binding of the last atom, against a lone adatom": {"PBEsol": 3.0, "r²SCAN+rVV10": 2.89, "RPBE": 3.17}, "binding per atom, against free atoms": {"PBEsol": 2.47, "r²SCAN+rVV10": 2.14, "RPBE": 1.93}, "binding against two clusters, of 2 and 2 atoms": {"PBEsol": 3.11, "r²SCAN+rVV10": 3.0, "RPBE": 2.69}}, "agreement_on_the_sign": {"heaped less flat, for the whole cluster (positive if flat is lower)": "all 3 methods agree", "binding per atom, against lone adatoms": "all 3 methods agree"}, "structures_in_PBEsol": {"surface_cell_ang": [[10.15, 0.0], [-5.07, 8.79]], "flat": {"shape": "planar", "raised_atoms": 0, "distances_between_neighbours_ang": [2.93, 2.93, 2.93, 2.93], "each_atom's_nearest_in_the_slab_ang": ["H 2.73", "H 2.90, H 3.08, H 3.10", "H 2.95, H 2.95", "H 2.73"], "heights_over_the_clean_slab's_highest_atom_but_H_ang": [3.53, 3.55, 3.57, 3.53], "largest_move_of_a_slab_atom_but_H_ang": 0.02, "bader_charge_e": -0.23, "atoms'_Hirshfeld_moments_muB": [-0.3, 0.3, 0.3, -0.3], "moment_of_the_cell_muB": 0.1, "work_function_eV": 4.41, "binding_within_the_cluster_lifted_off_and_frozen_eV": 7.57, "binding_of_that_frozen_cluster_to_the_slab_eV": 0.69, "distance_to_its_periodic_image_ang": 6.0, "atoms_from_its_middle_ang": ["Bi -1.77 -1.04 -0.01", "Bi 1.06 -1.80 0.00", "Bi -1.05 1.80 0.02", "Bi 1.77 1.04 -0.01"], "nearest_slab_atoms_ang": ["H -2.20 -2.00 -2.53", "H 2.82 0.90 -2.53", "H 0.34 -0.60 -2.54", "H -2.18 0.85 -2.53", "H 0.35 2.30 -2.53", "H 2.80 -2.03 -2.53", "H 0.35 -3.45 -2.53"]}, "heaped": {"shape": "three-dimensional", "raised_atoms": 1, "distances_between_neighbours_ang": [2.97, 2.97, 2.98, 2.98, 2.98, 2.98], "each_atom's_nearest_in_the_slab_ang": ["H 3.03, H 3.04, H 3.10", "H 5.00", "H 3.01, H 3.10, H 3.10", "H 3.05, H 3.05, H 3.08"], "heights_over_the_clean_slab's_highest_atom_but_H_ang": [3.57, 6.02, 3.59, 3.57], "largest_move_of_a_slab_atom_but_H_ang": 0.01, "bader_charge_e": 0.04, "atoms'_Hirshfeld_moments_muB": [0.0, 0.0, 0.0, 0.0], "moment_of_the_cell_muB": 0.0, "work_function_eV": 3.17, "binding_within_the_cluster_lifted_off_and_frozen_eV": 9.63, "binding_of_that_frozen_cluster_to_the_slab_eV": 0.26, "distance_to_its_periodic_image_ang": 7.7, "atoms_from_its_middle_ang": ["Bi -1.72 -0.04 -0.62", "Bi -0.01 -0.01 1.83", "Bi 0.83 1.51 -0.60", "Bi 0.89 -1.46 -0.61"], "nearest_slab_atoms_ang": ["H 0.01 2.86 -3.16", "H -2.46 1.43 -3.16", "H -2.46 -1.53 -3.16", "H 0.04 -0.05 -3.17", "H 2.57 -1.48 -3.16", "H 0.02 -2.96 -3.16", "H 2.57 1.38 -3.16"]}}, "lone_adatom": {"binding_against_the_free_atom_eV": {"PBEsol": 0.79, "r²SCAN+rVV10": 0.43, "RPBE": 0.06}, "in_PBEsol": {"each_atom's_nearest_in_the_slab_ang": ["N 2.27, N 2.27, H 2.58, H 2.58"], "heights_over_the_clean_slab's_highest_atom_but_H_ang": [1.88], "largest_move_of_a_slab_atom_but_H_ang": 0.17, "bader_charge_e": 0.59, "atoms'_Hirshfeld_moments_muB": [0.0], "moment_of_the_cell_muB": 0.0, "work_function_eV": 2.93}, "note": "It was searched both with and without a starting spin. RPBE took the other search's structure, which is lower there."}, "free_atom's_unpaired_electrons": {"PBEsol": 3.0, "r²SCAN+rVV10": 3.0, "RPBE": 3.0}, "clean_slab_in_PBEsol": {"work_function_eV": 2.85}, "other_runs": "Those of the lone adatom, the clean slab and the other references are in this pair's record of two atoms, and each smaller cluster's in its own.", "notes_on_the_results": {"doubts": ["The lone adatom is only metastable. A separate search found one that stretches or opens a bond of the surface, and is more strongly bound by 0.33 eV in r²SCAN+rVV10 (43% of its binding) and 0.13 eV in RPBE (68% of its binding).", "The program questioned the state or energy of the lone adatom in r²SCAN+rVV10 (lower_energy_magnetic_state), the heaped cluster of 3 in r²SCAN+rVV10 (lower_energy_magnetic_state), the flat cluster in r²SCAN+rVV10 (lower_energy_magnetic_state, unconfirmed_state), the heaped cluster in r²SCAN+rVV10 (lower_energy_magnetic_state, unconfirmed_state) and the clean slab in r²SCAN+rVV10 (lower_energy_magnetic_state).", "The clean slab is magnetic in r²SCAN+rVV10, which may be an artefact, and the energies there include whatever of that magnetism the metal quenches."]}, "run_times": ["relaxations with a learned potential, and not DFT, 5 runs (112 atoms): 1 to 22 s each on one shared H100.", "search for a cluster's structures on the learned potential PET-MAD-S v1.6.0 (112 atoms): 780 s on 8 vCPUs (AMD EPYC).", "search for a cluster's structures on the learned potential PET-OMat-S v1.0.0 (112 atoms): 270 s on 8 vCPUs (Intel Xeon).", "PBEsol points of a first look at a cluster, in the DFT code, 5 runs (112 atoms): 90 to 119 s each on 8 vCPUs (AMD EPYC, AMD EPYC 9755, Intel Xeon).", "PBEsol points of a first look at a cluster (first steps chosen on PET-MAD-S v1.6.0, corrected to them), in the DFT code, 6 runs (112 atoms): 111 to 326 s each on 8 vCPUs (AMD EPYC, AMD EPYC 9755, Intel Xeon).", "PBEsol points of a first look at a cluster (first steps chosen on PET-OMat-S v1.0.0, corrected to them), in the DFT code, 6 runs (112 atoms): 112 to 297 s each on 8 vCPUs (AMD EPYC, AMD EPYC 9755, Intel Xeon).", "PBEsol points that relax a cluster, with the search for lower states (first steps chosen on PET-MAD-S v1.6.0, corrected to them), in the DFT code, 2 runs (112 atoms): 1,564 to 1,570 s each on 32 vCPUs (AMD EPYC, Intel Xeon).", "PBEsol points that relax a cluster, with the search for lower states (first steps chosen on PET-OMat-S v1.0.0, corrected to them), in the DFT code, 2 runs (112 atoms): 355 to 1,583 s each on 32 vCPUs (AMD EPYC, Intel Xeon).", "PBEsol points that relax a cluster, with the search for lower states, in the DFT code (112 atoms): 1,333 s on 32 vCPUs (Intel Xeon).", "r²SCAN+rVV10 points that relax a cluster, with the search for lower states (first steps chosen on PET-MAD-S v1.6.0, corrected to them), in the DFT code (112 atoms): 6,326 s on 32 vCPUs (Intel Xeon).", "RPBE points that relax a cluster, with the search for lower states (first steps chosen on PET-MAD-S v1.6.0, corrected to them), in the DFT code (112 atoms): 1,457 s on 32 vCPUs (AMD EPYC).", "PBEsol single points of a cluster lifted off its slab, with the search for lower states, in the DFT code, 2 runs (4 atoms): 19 to 40 s each on 8 vCPUs (AMD EPYC).", "r²SCAN+rVV10 points that relax a cluster, with the search for lower states (first steps chosen on PET-OMat-S v1.0.0, corrected to them), in the DFT code (112 atoms): 4,398 s on 32 vCPUs (Intel Xeon).", "RPBE points that relax a cluster, with the search for lower states (first steps chosen on PET-OMat-S v1.0.0, corrected to them), in the DFT code (112 atoms): 2,073 s on 32 vCPUs (Intel Xeon)."]}